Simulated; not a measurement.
{"material": "amorphous La₆₀Si₃₅Y₅ oxide", "family": "silicate, aluminate and oxynitride glasses", "design": {"Al": 0, "Mg": 0, "Sr": 0, "La": 60, "Y": 5, "Sc": 0, "Ta": 0, "Ti": 0, "nitrogen": 0}, "nominal_atomic_percent": {"La": 22.43, "Si": 13.08, "Y": 1.87, "O": 62.62}, "method": "One small cell of this glass, which a learned potential quenched from the melt. r²SCAN in the DFT code relaxed the atoms without spin, in a cell whose volume the potential had set, and HSE06 was run on the result. A gap lies between a cell's highest filled and lowest empty levels at Γ, so tail and defect states count. The formation energy is from the elements' crystals and O₂ and N₂ molecules, with no correction. The quench is many orders of magnitude faster than any real melt's, and the glass has no hydrogen or pores, so a deposited film may be denser or lighter. This composition may crystallise or unmix when it is really melted.", "check_against_measurements": "None of these values has been checked against measurements.", "atoms_in_the_cell": {"La": 19, "O": 52, "Si": 11, "Y": 1}, "shows_crystalline_order": false, "formation_energy_ev_per_atom": -3.477, "r2scan_gap_ev": 4.222, "hse06_gap_ev": 5.317, "relaxation": {"converged": true, "steps": 6, "energy_change_ev": -0.141, "largest_force_left_ev_per_angstrom": 0.056}, "structure_from_the_learned_potential": {"cubic_cell_side_angstrom": 10.792, "positions_angstrom": {"La": [[0.244, 4.408, 4.965], [5.161, 9.944, 9.042], [7.295, 4.848, 5.026], [1.649, 9.312, 0.746], [6.869, 1.146, 3.571], [7.937, 10.05, 6.868], [9.285, 4.766, 8.548], [8.515, 1.202, 9.847], [0.736, 5.477, 1.099], [3.615, 3.876, 6.805], [2.018, 1.471, 3.805], [0.258, 8.223, 3.786], [9.221, 8.032, 10.377], [7.093, 5.08, 0.814], [1.025, 10.752, 7.734], [3.428, 6.596, 3.605], [3.895, 3.007, 0.14], [1.701, 6.854, 8.277], [6.716, 8.401, 2.61]], "O": [[1.953, 1.685, 8.907], [5.472, 10.406, 2.359], [1.181, 5.979, 3.428], [3.832, 5.955, 7.585], [9.262, 6.448, 4.609], [8.289, 1.134, 5.369], [8.882, 3.598, 3.71], [7.664, 9.79, 9.229], [0.437, 3.144, 2.662], [0.743, 9.016, 9.19], [5.933, 8.4, 7.103], [2.712, 6.865, 0.018], [1.904, 7.692, 5.778], [5.432, 1.042, 0.157], [6.724, 1.292, 7.954], [3.145, 9.363, 7.54], [7.706, 6.124, 9.595], [9.625, 8.579, 6.157], [0.128, 1.83, 5.502], [8.453, 10.081, 2.694], [2.334, 8.426, 2.797], [1.335, 4.138, 7.942], [4.852, 4.649, 4.705], [9.079, 3.459, 6.476], [10.536, 6.144, 6.878], [5.087, 7.701, 9.786], [9.306, 4.195, 1.144], [6.304, 4.047, 7.237], [6.574, 9.686, 4.899], [1.784, 3.777, 10.512], [7.952, 7.116, 1.336], [4.148, 8.732, 5.104], [3.929, 9.744, 0.225], [6.072, 7.129, 4.61], [10.675, 6.197, 9.776], [3.182, 1.008, 1.615], [4.661, 2.723, 8.698], [7.24, 3.252, 9.6], [1.959, 10.337, 5.447], [9.86, 10.47, 0.394], [2.29, 3.473, 5.026], [7.946, 6.433, 6.853], [4.905, 5.234, 10.42], [10.773, 7.804, 1.389], [6.279, 3.573, 2.807], [4.933, 6.918, 1.624], [4.584, 2.051, 4.036], [10.347, 2.773, 9.452], [0.303, 10.641, 2.71], [9.567, 0.93, 7.568], [3.691, 4.108, 2.343], [9.079, 1.638, 1.909]], "Si": [[6.248, 2.811, 8.341], [4.744, 3.572, 3.46], [2.793, 9.035, 5.967], [5.703, 8.443, 5.497], [1.135, 3.076, 9.177], [9.329, 6.977, 6.162], [9.674, 0.058, 1.966], [9.471, 1.896, 6.198], [9.642, 3.156, 2.351], [4.342, 6.732, 0.094], [4.503, 0.149, 1.178]], "Y": [[5.951, 6.334, 8.237]]}}, "structure_relaxed_by_dft": {"cubic_cell_side_angstrom": 10.792, "positions_angstrom": {"La": [[0.259, 4.387, 5.022], [5.175, 9.972, 9.044], [7.298, 4.814, 5.053], [1.657, 9.318, 0.766], [6.832, 1.16, 3.502], [7.909, 10.084, 6.849], [9.297, 4.762, 8.555], [8.507, 1.204, 9.842], [0.761, 5.46, 1.112], [3.637, 3.815, 6.806], [2.006, 1.468, 3.788], [0.262, 8.203, 3.778], [9.253, 8.034, 10.363], [7.114, 5.103, 0.792], [0.999, 10.729, 7.701], [3.435, 6.607, 3.603], [3.904, 3.021, 0.181], [1.719, 6.852, 8.294], [6.723, 8.394, 2.601]], "O": [[1.955, 1.672, 8.835], [5.441, 10.386, 2.362], [1.201, 6.0, 3.463], [3.84, 5.925, 7.542], [9.259, 6.429, 4.635], [8.19, 1.209, 5.368], [8.87, 3.602, 3.714], [7.658, 9.793, 9.225], [0.436, 3.147, 2.683], [0.73, 8.985, 9.191], [5.948, 8.417, 7.083], [2.729, 6.869, 0.037], [1.876, 7.764, 5.826], [5.46, 1.03, 0.168], [6.698, 1.305, 8.004], [3.18, 9.398, 7.536], [7.721, 6.151, 9.596], [9.566, 8.566, 6.203], [0.073, 1.81, 5.443], [8.46, 10.066, 2.675], [2.339, 8.469, 2.831], [1.325, 4.128, 7.904], [4.87, 4.632, 4.707], [9.089, 3.462, 6.485], [10.526, 6.16, 6.904], [5.095, 7.704, 9.771], [9.338, 4.178, 1.141], [6.295, 4.044, 7.268], [6.568, 9.693, 4.889], [1.801, 3.755, 10.473], [7.988, 7.106, 1.378], [4.148, 8.731, 5.091], [3.956, 9.731, 0.21], [6.066, 7.128, 4.616], [10.681, 6.17, 9.801], [3.196, 0.997, 1.6], [4.658, 2.736, 8.746], [7.233, 3.263, 9.635], [2.016, 10.387, 5.442], [9.834, 10.467, 0.386], [2.282, 3.42, 5.024], [7.931, 6.39, 6.858], [4.916, 5.25, 10.421], [0.019, 7.78, 1.4], [6.245, 3.559, 2.76], [4.958, 6.946, 1.617], [4.592, 2.047, 4.034], [10.357, 2.755, 9.424], [0.305, 10.644, 2.679], [9.549, 0.919, 7.526], [3.657, 4.117, 2.382], [9.066, 1.64, 1.926]], "Si": [[6.238, 2.826, 8.389], [4.738, 3.572, 3.463], [2.815, 9.075, 5.972], [5.7, 8.452, 5.482], [1.145, 3.059, 9.139], [9.308, 6.966, 6.177], [9.674, 0.06, 1.955], [9.435, 1.901, 6.166], [9.646, 3.16, 2.366], [4.356, 6.741, 0.095], [4.51, 0.138, 1.163]], "Y": [[5.943, 6.346, 8.219]]}}, "run_times": ["a learned potential's quench at 7 K/ps in LAMMPS, 4 melts to a run, 4 runs (396 to 401 atoms): 2,825 to 4,601 s each on 4 vCPUs (AMD EPYC).", "a learned potential's quench of 6 small cells in LAMMPS (80 atoms): 291 s on 4 vCPUs (AMD EPYC).", "r²SCAN relaxation, 6 runs (78 to 83 atoms): 31 to 263 s each on 16 vCPUs (AMD EPYC, Intel Xeon).", "r²SCAN single point, 6 runs (78 to 83 atoms): 7 to 16 s each on 16 vCPUs (AMD EPYC).", "HSE06 single point, 6 runs (78 to 83 atoms): 13 to 52 s each on 16 vCPUs (AMD EPYC, Intel Xeon)."]}